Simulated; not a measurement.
{"reaction": "ReF6 + SiH4 → Re(SiH3)F5 + HF", "what": "Silylation in the gas: the SiH3 of SiH4 takes the place of F on Re, and that leaves with its H.", "about": "One reaction of two uncharged molecules in the gas. The first is a precursor for atomic layer or chemical vapour deposition, a fragment of one or the product of its earlier exchanges, and the other a co-reactant, etchant, by-product or radical that it may meet. Such reactions run where doses overlap, and are only analogues of those on a surface. The reaction was listed by rule, so the same pair may react faster in another way, and its molecules may never have been made. Each is taken as a monomer, though some, such as BH3 and many of Al's, dimerise. Formulas show which atoms are joined, and no multiple bonds.", "method": {"program": "PySCF 2.15.1, in Gaussian basis sets with density fitting. Elements beyond Kr have scalar-relativistic core potentials, and lighter ones no relativity.", "search": "The learned potential OrbMol-v2 searched each molecule's shapes, conformers and spins. It sought the path from random guesses with the bonds half made, and by drawing the free molecules together, and followed each saddle down on both sides. Isomers of one complex are taken to interconvert freely.", "structures": "The lowest few forms of each molecule and the lowest path's saddles were relaxed in ωB97X-D3(BJ), in def2-TZVP with def2-SVP on C and H. So were that path's intermediates, and the reactants' complex and the deepest one where the potential binds them by over 34 kJ/mol, in one whole spin. That functional also gave the harmonic vibrations (by finite differences), the dipoles, the Mayer bond orders and the Hirshfeld charges, whose free atoms are spherical, spin-restricted Hartree–Fock ones.", "energies": "Single points on those structures in def2-TZVPD, with no counterpoise correction. ωB97M-V is the main method, and each molecule has the spin that is lowest in it. Open shells are unrestricted, and so is a singlet saddle, pair's complex or molecule with a partly filled d shell, where ωB97X-D3(BJ) finds that lower. Those states were tested for stability only in that functional, from which the others start. The d⁰ molecules of Cr, Ru and Os were tested too, unless a doubt says otherwise, but are taken as open shells only where all four functionals prefer that by 8 kJ/mol or more, since exact exchange favours it. Other singlet molecules are restricted and untested. r²SCAN has no exact exchange, and usually puts barriers too low. Spin–orbit coupling is left out, but for the levels of free O, OH and halogen atoms, which are from separate first-order PBE0 runs in our DFT code.", "CCSD(T)": "On restricted Hartree–Fock orbitals with a frozen core, in def2-TZVPP, plus MP2's change on going to def2-QZVPP. It isn't extrapolated to a complete basis. Transition metals' outer s and p shells, and the d shells of Ga to Br and In to I, are correlated in these valence bases with no counterpoise correction, which overbinds their saddles and complexes (by up to 26 kJ/mol, or 39%, in a few tests in MP2).", "thermal_terms": "Ideal gases at 1 bar, of rigid rotors with unscaled harmonic vibrations, each in one conformer. The entropy of modes under about 100 cm⁻¹ is damped by Grimme's formula. All the methods share these terms."}, "known_errors": ["Against measurements on small molecules, ωB97M-V missed three of our five marks. Its reaction enthalpies are off by 7 kJ/mol on average (8%) in 27 cases with no transition metal, which passed, and by 20 (24%) in 14 with one, which missed. Its 16 rates of abstraction are off threefold on average, which passed. Its 12 other rates are off twentyfold, and their changes between like cases by 106%, which missed. The worst are its only two of transition metals: Ti(NMe2)4 with NH3 is ten million times too slow, for no known reason, and Fe(CO)4 with H2, which changes spin, 20,000 times too fast. Its 20 activation energies are off by 7 kJ/mol (42%), which missed. In that order CCSD(T), which lacks that Ti case, is off by 6%, 16%, elevenfold, eightfold and 21%. Four more cases have no calculated rate. Nearly all the rates are of silanes and germanes, and none is of Mo, W, Ru, Rh or Ir, nor of an exchange between centres, a silylation, an addition to an oxo or a transfer of O.", "In 47 random cases with a rate, most of them small, a separate search from other random starts gave one over ten times higher in 1 (2%), by 300,000 times, and over ten times lower in 2.", "DFT refines only the potential's lowest saddle for a stage, unless that fails. "], "molecules": {"ReF6": {"spin": "doublet", "reacting_bonds": ["Re–F 1.82 Å, order 1.07"], "charges_e": ["Re +0.92"], "dipole_D": 0.0, "symmetry_number": 24}, "SiH4": {"spin": "singlet", "reacting_bonds": ["H–Si 1.48 Å, order 0.96"], "dipole_D": 0.0, "symmetry_number": 12}, "Re(SiH3)F5": {"spin": "doublet", "reacting_bonds": ["Re–Si 2.50 Å, order 0.91"], "charges_e": ["Re +0.72"], "dipole_D": 2.25, "symmetry_number": 1}, "HF": {"spin": "singlet", "reacting_bonds": ["H–F 0.93 Å, order 0.97"], "dipole_D": 1.9, "symmetry_number": 1}}, "reaction_enthalpy_at_298_K_kJ_mol": {"ωB97M-V": 45.0, "PW6B95-D3(BJ)": 45.9, "PBE0-D3(BJ)": 48.4, "r²SCAN-D4": 78.1, "CCSD(T)": 34.8, "range": "43.3 kJ/mol, 86% of their mean size", "signs": "agree"}, "of_which_zero_point_kJ_mol": 5.6, "reaction_entropy_at_298_K_J_mol_K": 20.9, "ωB97M-V_reaction_free_energy_at_1_bar_kJ_mol": {"100 °C": 37.4, "200 °C": 35.3, "300 °C": 33.2, "400 °C": 30.9}, "paths": [{"whole_spin": "doublet", "tries": 240, "path": "None was found, which doesn't show that the reaction is slow."}], "doubts": ["An open 5d shell has strong spin–orbit coupling, which is left out, and can move these energies by tens of kJ/mol."], "run_times": ["search over shapes, conformers and spins, with the learned potential OrbMol-v2, 4 runs (2 to 10 atoms): 12 to 38 s each on 4 vCPUs (AMD EPYC, Intel Xeon).", "ωB97X-D3(BJ) relaxations and vibrations, and single points in four functionals, in PySCF (7 atoms): 1,198 s on 16 vCPUs (AMD EPYC).", "ωB97X-D3(BJ) relaxations and vibrations, and single points in four functionals, in PySCF, 2 runs (2 to 5 atoms): 10 to 24 s each on 4 vCPUs (AMD EPYC).", "ωB97X-D3(BJ) relaxations and vibrations, and single points in four functionals, in PySCF (10 atoms): 1,577 s on 8 vCPUs (AMD EPYC).", "search for a reaction's path, with the learned potential OrbMol-v2, 2 runs (12 atoms): 407 to 574 s each on 16 vCPUs (AMD EPYC).", "CCSD(T) in a triple-zeta basis, and MP2 in that and a quadruple-zeta one, in PySCF (7 atoms): 3,675 s on 16 vCPUs (AMD EPYC).", "CCSD(T) in a triple-zeta basis, and MP2 in that and a quadruple-zeta one, in PySCF, 2 runs (2 to 5 atoms): 4 to 38 s each on 4 vCPUs (AMD EPYC).", "CCSD(T) in a triple-zeta basis, and MP2 in that and a quadruple-zeta one, in PySCF (10 atoms): 8,126 s on 32 vCPUs (AMD EPYC)."]}